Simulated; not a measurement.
{"formula": "YAgMo2O8", "space_group": "C2/m", "property": "orbital make-up of the electronic states", "method": {"name": "r²SCAN, with Löwdin's projections of the states", "program": "our DFT code", "known_error": "In our tests on 61 crystals, our DFT code and VASP agreed within 0.05 eV on a centre and 1 point on a share nine times in ten, but another choice of orbitals often changes a share by 10 to 60% of itself, and typically moves a centre by 0.1 eV, or by 0.3 for an early metal's d and 0.7 for a metal's p."}, "notes": ["Our DFT code projects the states on free atoms' orbitals, made orthogonal by Löwdin's method, and our own script averages over energy, so counts and shares are approximate.", "A shell's centre is the mean energy of the middle 80% of its filled states, over all its element's atoms, and its marks are the means around their 10% and 90% points. Its count includes its share of the bonds, so a formally empty shell has one too.", "What a shell has below the lowest energy that is counted, as in the 2s bands of N, O and F, is left out, so its count can be short.", "Energies are from the valence-band top, and states are counted down to −12 eV. A shell may have gaps between its marks, so its centre is a mean and needn't be a level. Weight in a distant band can pull a mark far out, and the centre too.", "The shares of the highest filled and the lowest empty state are means over any states that are degenerate with them. Those within 0.3 eV can differ, since a flatter band nearby can outweigh that state.", "The rest of the states lies in shells that aren't named, such as most elements' outer s, or in no orbital, as between the atoms. Most metals' empty p shells aren't projected on, so their neighbours' counts and shares take in part of that weight.", "The d shell of Y is wide enough to take in part of the neighbours' states, so its weight in the filled states can be too high.", "The remaining notes are on the crystal's structure and ground state.", "r²SCAN puts Cu's and Ag's filled d levels too high, so such a compound's gap is typically 0.8 to 1.5 eV too narrow, and can close."], "structure": {"cell": {"a": 9.849, "b": 10.728, "c": 7.231, "beta": 127.52}, "sites": [["Ag", "4i", 0.1862, 0, 0.5108], ["Y", "4g", 0, 0.1906, 0], ["Mo", "4h", 0, 0.3301, 0.5], ["Mo", "4i", 0.2979, 0, 0.0311], ["O", "4i", 0.0623, 0, 0.8713], ["O", "4i", 0.4773, 0, 0.6644], ["O", "8j", 0.0477, 0.2323, 0.352], ["O", "8j", 0.1708, 0.3703, 0.0879], ["O", "8j", 0.2243, 0.375, 0.75]], "relaxed_in": "r²SCAN", "starting_structure": "a guess, made by putting other elements into another crystal's structure, and relaxing or resizing it with learned potentials"}, "values": {"filled_shells": {"Ag 4d": {"electrons_per_atom": 9.9, "centre_eV": -1.27, "lower_mark_eV": -2.9, "upper_mark_eV": -0.4}, "Y 4d": {"electrons_per_atom": 1.1, "centre_eV": -3.78, "lower_mark_eV": -5.7, "upper_mark_eV": -1.6}, "Mo 4d": {"electrons_per_atom": 3.4, "centre_eV": -4.74, "lower_mark_eV": -5.9, "upper_mark_eV": -2.7}, "O 2p": {"electrons_per_atom": 4.8, "centre_eV": -2.97, "lower_mark_eV": -5.4, "upper_mark_eV": -1.0}}, "shares_within_0.3_eV_of_the_valence_band_top_percent": {"Ag 4d": 50, "O 2p": 45, "Mo 4d": 2, "the rest": 3}, "shares_within_0.3_eV_of_the_conduction_band_bottom_percent": {"Mo 4d": 57, "O 2p": 26, "Y 4d": 6, "the rest": 11}, "shares_of_the_highest_filled_state_percent": {"O 2p": 51, "Ag 4d": 45, "the rest": 4}, "shares_of_the_lowest_empty_state_percent": {"Mo 4d": 58, "O 2p": 18, "Y 4d": 16, "Ag 4d": 1, "the rest": 7}}, "ground_state": {"method": "r²SCAN", "program": "our DFT code", "energy_above_hull_meV_per_atom": 0, "magnetic_order": "none"}, "run_times": {"this_property": ["Our DFT code, r²SCAN single point with density of states (24 atoms, 80 k-points, 810-point k-mesh for the density of states): 51 s on 16 vCPUs (AMD EPYC)."]}}